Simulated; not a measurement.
{"material": "Fddd TiSi₂(001) on P6₃/mmc MnTe(0001)", "family": "metals on semiconductors and insulators", "design": {"substrate": "MnTe", "film": "TiSi2", "fit": 1}, "method": "One abrupt interface between two stoichiometric slabs in vacuum, at 0 K, with the film strained to the substrate. Indices are on the axes of each space group's standard setting. Each crystal was relaxed beforehand in r²SCAN+rVV10 in VASP. The learned potential PET-MAD ranked its faces and endings, and with D3 chose the arrangement, and but for magnetic metals and some other magnets set the film's thinning and inner displacements and each slab's far face, which DFT holds as they are. r²SCAN+rVV10 in our DFT code (PAW, 480 eV, dipole correction) relaxed up to 6 Å on each side of the interface, and the same atoms of each slab alone, for up to three pairs of endings. The values are those of the pair with the highest work of separation less the cost of its two cuts, which is the potential's less what the bare slabs gain in DFT. Band edges are those of the unstrained bulk crystals in HSE06, plus any spin–orbit shift from r²SCAN in VASP, lined up by the atoms' potentials in each slab's middle, and followed to the interface along any field there.", "check_against_measurements": {"summary": "The barriers were compared with published measurements on 249 pairs, whatever face was measured and with a pair's two barriers related by its measured gap, and were 0.45 eV off for electrons and 0.53 for holes (root mean square), with the largest misses on wide gaps. Their differences between two substrates under one metal beat predicting none, though for electrons only narrowly without the gaps of over 5 eV, but those between two metals on one substrate didn't: they were 0.44 eV off against 0.38, though 70% of those measured at 0.2 eV or more had the right sign. The works were compared with those of 62 pairs, mostly from liquid drops on ceramics or glass and then raised by 28% (the median by which the solid metals' calculated surface energies exceed their liquids' measured surface tensions), and were 0.76 J/m² too high on average, most of all on nitrides, SiC and diamond, and their differences were worse than predicting none (1.04 against 0.54 J/m²). The dipole is unchecked. Where two metals' barriers were calculated to differ by 0.65 eV or more, the measured difference was typically a third of that, so a ranking of metals is the calculation's, and may not hold in real contacts. The 25 electron barriers that were calculated at 0.6 eV or less, with 1.5 eV or more for holes, were 0.5 eV too low on average. About a fifth of the library was added after this comparison: most of its magnets, ordered alloys and semimetals, every crystal of over 24 atoms, and those with Pr, Nd or a noble gas. Eleven electron barriers with those metals, seven of them Cr's, were then 0.77 eV off, or 0.43 without Cr on BN, which was 2.2 eV too low. Three more were stopped unfinished.", "properties": {"electron barrier": {"bar": "missed, with an error in a change of substrate of 0.63 eV, against a bar of 0.40 and 1.31 for predicting no change", "least_change_taken_as_resolved": "0.65 eV"}, "hole barrier": {"bar": "missed, with an error in a change of substrate of 0.80 eV, against a bar of 0.40 and 1.71 for predicting no change", "least_change_taken_as_resolved": "0.8 eV"}}, "failed": {"a barrier's change between two metals on one substrate": "an error of 0.44 eV, against a bar of 0.40 and 0.38 for predicting no change", "work of separation": "an error in a change of 1.04 J/m², against a bar of 0.45 and 0.54 for predicting no change"}}, "known_limit": "Against measurements of liquid metals on crystals with a gap, this method's works of separation did worse than predicting no change. They are those of ideal, clean faces, and can be many times the measured ones, above all on diamond, SiC and nitrides.", "warnings": ["HSE06 can miss a magnet's gap by over 1 eV. It makes those of iron(III)'s and chromium(III)'s oxides too wide, and those of manganese(II)'s compounds too narrow.", "Nothing tests how far the two crystals would react in time, or whether this interface could be grown. Other faces, endings or oxygen contents can give very different values."], "caution": "Some of these results are doubtful; see the notes after them.", "substrate": {"formula": "MnTe", "space_group": "P6_3/mmc", "lattice_lengths_A": [4.113, 4.113, 6.571], "face": "(0001)", "cells_in_the_ending": 2, "outer_planes_before_relaxing": "Te, Mn₂ at 1.6 Å", "on_the_relaxed_bare_face": "each element's outermost atom lies at a depth of 0.0 Å for Te and 1.5 Å for Mn", "space_group_note": "The group is that without the spins. The cell was relaxed in a magnetic order of lower symmetry.", "hse06_gap_eV": 1.07, "r2scan_rvv10_gap_without_spin_orbit_coupling_eV": 0.75, "spin_orbit_coupling_included": true, "bare_ionisation_energy_eV": 5.46, "bare_electron_affinity_eV": 4.39}, "film": {"formula": "TiSi2", "space_group": "Fddd", "lattice_lengths_A": [4.777, 8.226, 8.508], "face": "(001)", "cells_in_the_ending": 1, "outer_planes_before_relaxing": "TiSi₂, TiSi₂ at 2.1 Å", "on_the_relaxed_bare_face": "each element's outermost atom lies at a depth of 0.0 Å for Ti and 0.0 Å for Si", "note": "The lattice lengths are the unstrained crystal's, and the bare levels the strained film's.", "bare_work_function_eV": 3.6}, "fit": "3 cells of TiSi₂(001) on 4 of MnTe(0001), with [310] along [11-20], in 58.6 Å² and 110 atoms; the film is strained by +0.0% and −0.6% in the plane and +0.4% along its normal", "values": {"electron_barrier_eV": 0.94, "hole_barrier_eV": 0.13, "work_of_separation_J_per_m2": 1.07, "shortest_distance_across_A": 2.56, "interface_dipole_eV": -1.72}, "standard_errors": {"electron_barrier_eV": 0.2, "hole_barrier_eV": 0.2, "interface_dipole_eV": 0.2}, "definitions": {"electron_barrier_eV": "The substrate's conduction edge less the Fermi level.", "hole_barrier_eV": "The Fermi level less the substrate's valence edge.", "work_of_separation_J_per_m2": "The energy to part the interface into two relaxed slabs, with the film still strained.", "shortest_distance_across_A": "The shortest distance between an atom of the substrate and one of the film.", "interface_dipole_eV": "How far joining raises the film's levels against the substrate's, from where a common vacuum level puts them.", "standard_errors": "Rough allowances for tied endings, a field in a slab, charge in r²SCAN's bands or a semimetal's gap on the k-mesh. They aren't statistical, and leave out the method's own error."}, "search": ["the learned potential PET-MAD, with D3's dispersion, relaxed 30 placings, and has a work of separation of 0.81 J/m² for this one", "MnTe(0001) is made neutral by a partly filled outer plane, and ends, before relaxing and in 2 cells of its face, in Te, Mn₂ at 1.6 Å", "TiSi₂ ends, before relaxing and in one cell of its face, in TiSi₂, TiSi₂ at 2.1 Å", "the potential has no spin, and was given Mg in place of Mn"], "other_endings": [], "bonding": "shortest distance across 2.56 Å (Si–Te, the film's atom first); contacts within 1.17 times their covalent radii and 0.7 Å of both atoms' shortest: Si–Te 3.4 per nm² at 2.56–2.60 Å, Si–Mn 8.5 per nm² at 2.58–2.73 Å, Ti–Mn 5.1 per nm² at 2.81–3.30 Å, Ti–Te 6.8 per nm² at 2.88–3.15 Å", "magnetism": ["bulk MnTe is antiferromagnetic, with 4.3 µB on Mn, which came lowest from 6 collinear starts in VASP's r²SCAN before it was relaxed, by 33 meV for each magnetic atom; longer and non-collinear orders weren't tried, and the real crystal's may differ", "in our DFT code's spheres, which differ from VASP's, its magnetic atoms nearest the interface have 4.0 to 4.1 µB on Mn, against 4.3 µB on Mn at the bare face; inside the slab they have 4.4 µB on Mn", "MnTe's cells are counted as magnetic ones, and its slab's moments needn't cancel", "MnTe's spin–orbit shifts are for one arbitrary direction of its spins", "with spins started as in the bulk, the joined cell has 17.4 µB, and its parts 20.0"], "moments_of_the_structures_atoms_bohr_magnetons": [-0.01, 4.36, 4.44, -0.02, 0.03, -4.35, -4.42, 0.0, -0.0, 4.36, 4.36, 0.0, 0.0, -4.35, -4.35, -0.0, -0.0, 4.35, 4.36, 0.02, -0.0, -4.37, -4.34, -0.01, 0.01, 4.23, 4.02, 0.01, -0.01, 4.36, 4.44, -0.02, 0.03, -4.35, -4.42, 0.0, -0.0, 4.36, 4.36, 0.0, 0.0, -4.35, -4.35, -0.0, -0.0, 4.35, 4.36, 0.01, -0.0, -4.33, -4.33, -0.01, 0.02, 4.28, 4.13, 0.0, 0.02, -0.0, 0.0, -0.0, -0.0, -0.0, 0.0, 0.0, -0.0, -0.0, 0.0, 0.0, 0.01, -0.0, -0.0, -0.21, -0.0, -0.01, -0.01, -0.0, -0.0, -0.0, 0.0, 0.0, -0.01, -0.0, 0.0, 0.0, 0.0, -0.0, -0.01, 0.0, -0.0, -0.04, 0.0, -0.03, 0.01, 0.0, 0.0, 0.0, 0.0, -0.0, 0.0, -0.0, 0.0, 0.0, 0.0, 0.0, -0.01, 0.0, 0.0, -0.23, -0.01, -0.03], "structure": {"cell_A": [[-8.225, 0.0, 0.0], [4.113, -7.123, 0.0], [0.0, 0.0, 50.4]], "symbols": "Te Mn Mn Te Te Mn Mn Te Te Mn Mn Te Te Mn Mn Te Te Mn Mn Te Te Mn Mn Te Te Mn Mn Te Te Mn Mn Te Te Mn Mn Te Te Mn Mn Te Te Mn Mn Te Te Mn Mn Te Te Mn Mn Te Te Mn Mn Te Ti Si Si Ti Si Si Ti Si Si Ti Si Si Ti Si Si Ti Si Si Ti Si Si Ti Si Si Ti Si Si Ti Si Si Ti Si Si Ti Si Si Ti Si Si Ti Si Si Ti Si Si Ti Si Si Ti Si Si Ti Si Si", "substrate_atoms": 56, "positions_from_the_learned_potential_A": [[-2.34, -6.1, 7.35], [-5.95, -3.43, 9.35], [-2.47, -3.79, 8.9], [-2.03, -1.17, 10.55], [-4.12, -4.75, 11.08], [1.96, -3.61, 12.63], [-1.96, -3.5, 12.49], [0.0, -2.37, 14.3], [-2.06, -5.94, 14.3], [2.06, -3.56, 15.94], [-2.06, -3.56, 15.94], [-2.06, -1.19, 17.58], [-4.11, -4.75, 17.58], [2.06, -3.56, 19.23], [-2.06, -3.56, 19.23], [0.0, -2.37, 20.87], [-2.06, -5.94, 20.87], [2.06, -3.56, 22.51], [-2.06, -3.56, 22.51], [-2.06, -1.19, 24.16], [-4.11, -4.75, 24.16], [-6.09, -3.5, 25.85], [-2.09, -3.61, 25.95], [0.01, -2.36, 27.62], [-2.03, -5.95, 27.51], [-6.13, -3.52, 29.15], [-1.48, -2.64, 29.99], [-3.62, -4.45, 30.54], [-4.4, -2.54, 7.35], [-3.9, -7.0, 9.35], [-4.53, -0.23, 8.9], [0.02, -4.73, 10.55], [-6.17, -1.19, 11.08], [-0.09, -0.05, 12.63], [0.09, -7.06, 12.49], [2.06, -5.94, 14.3], [-4.11, -2.37, 14.3], [0.0, 0.0, 15.94], [-4.11, -0.0, 15.94], [0.0, -4.75, 17.58], [-6.17, -1.19, 17.58], [0.0, 0.0, 19.23], [-4.11, -0.0, 19.23], [2.06, -5.94, 20.87], [-4.11, -2.37, 20.87], [0.0, 0.0, 22.51], [-4.11, -0.0, 22.51], [0.0, -4.75, 24.16], [-6.17, -1.19, 24.16], [-4.05, -7.07, 25.88], [-4.18, -0.04, 25.93], [1.98, -5.9, 27.66], [-4.0, -2.34, 27.63], [-4.1, -6.99, 29.17], [-3.18, -0.09, 29.92], [-5.82, -0.9, 30.63], [-3.55, -6.96, 43.05], [1.89, -6.86, 43.02], [-4.88, -4.67, 43.01], [-1.5, -1.02, 40.93], [1.22, -5.78, 40.91], [-4.21, -5.75, 40.91], [2.62, -5.77, 38.79], [-4.23, -3.36, 38.8], [-2.88, -1.06, 38.8], [-3.57, -4.59, 36.7], [3.29, -6.99, 36.7], [1.92, -4.54, 36.66], [-3.54, -7.0, 34.57], [1.94, -6.88, 34.62], [-4.93, -4.56, 34.56], [-5.56, -3.4, 32.38], [1.36, -5.89, 32.46], [-4.37, -5.81, 32.57], [-3.55, -2.21, 43.05], [-6.34, -2.11, 43.02], [-0.77, -7.05, 43.01], [-5.61, -3.39, 40.93], [-7.0, -1.03, 40.91], [-4.21, -1.0, 40.91], [-5.61, -1.02, 38.79], [-0.11, -5.73, 38.8], [1.23, -3.43, 38.8], [0.55, -6.96, 36.69], [-4.92, -2.26, 36.71], [-2.16, -6.91, 36.69], [-3.53, -2.24, 34.57], [-6.19, -2.15, 34.6], [-0.85, -7.01, 34.54], [-1.46, -5.79, 32.38], [0.62, -2.02, 32.66], [-4.06, -0.97, 32.55], [0.56, -4.58, 43.05], [-2.22, -4.49, 43.02], [-0.77, -2.3, 43.01], [-1.5, -5.77, 40.93], [-2.89, -3.41, 40.91], [-0.1, -3.37, 40.91], [-1.5, -3.39, 38.79], [-0.11, -0.98, 38.8], [-2.88, -5.81, 38.8], [0.58, -2.2, 36.71], [-0.8, -4.6, 36.67], [-2.21, -2.18, 36.72], [0.52, -4.5, 34.46], [-2.21, -4.7, 34.62], [-0.87, -2.11, 34.69], [-1.53, -0.91, 32.44], [-1.68, -3.33, 32.8], [0.37, -4.16, 31.39]], "relaxed_positions_A": [[-2.34, -6.1, 7.35], [-5.95, -3.43, 9.35], [-2.47, -3.79, 8.9], [-2.03, -1.17, 10.55], [-4.12, -4.75, 11.08], [1.96, -3.61, 12.63], [-1.96, -3.5, 12.49], [0.0, -2.37, 14.3], [-2.06, -5.94, 14.3], [2.06, -3.56, 15.94], [-2.06, -3.56, 15.94], [-2.06, -1.19, 17.58], [-4.11, -4.75, 17.58], [2.06, -3.56, 19.23], [-2.06, -3.56, 19.23], [0.0, -2.37, 20.87], [-2.06, -5.94, 20.87], [2.06, -3.56, 22.51], [-2.06, -3.56, 22.51], [-2.06, -1.19, 24.16], [-4.11, -4.75, 24.16], [-6.12, -3.52, 25.82], [-2.11, -3.62, 25.9], [-0.09, -2.39, 27.65], [-2.1, -6.0, 27.37], [-6.13, -3.51, 29.04], [-1.37, -2.6, 30.14], [-3.58, -4.48, 30.38], [-4.4, -2.54, 7.35], [-3.9, -7.0, 9.35], [-4.53, -0.23, 8.9], [0.02, -4.73, 10.55], [-6.17, -1.19, 11.08], [-0.09, -0.05, 12.63], [0.09, -7.06, 12.49], [2.06, -5.94, 14.3], [-4.11, -2.37, 14.3], [0.0, 0.0, 15.94], [-4.11, 0.0, 15.94], [0.0, -4.75, 17.58], [-6.17, -1.19, 17.58], [0.0, 0.0, 19.23], [-4.11, 0.0, 19.23], [2.06, -5.94, 20.87], [-4.11, -2.37, 20.87], [0.0, 0.0, 22.51], [-4.11, 0.0, 22.51], [0.0, -4.75, 24.16], [-6.17, -1.19, 24.16], [-4.11, -7.12, 25.83], [-4.17, -0.06, 25.88], [1.9, -5.97, 27.69], [-4.09, -2.38, 27.46], [-4.11, -7.02, 29.02], [-3.04, -0.1, 30.07], [-5.78, -0.9, 30.49], [-3.54, -6.94, 42.98], [1.9, -6.85, 42.95], [-4.87, -4.66, 42.94], [-1.48, -1.0, 40.86], [1.23, -5.77, 40.84], [-4.2, -5.74, 40.84], [2.63, -5.76, 38.73], [-4.21, -3.34, 38.73], [-2.86, -1.05, 38.73], [-3.54, -4.57, 36.62], [3.3, -6.98, 36.61], [1.93, -4.53, 36.58], [-3.53, -7.0, 34.45], [1.95, -6.86, 34.52], [-4.91, -4.53, 34.48], [-5.52, -3.39, 32.27], [1.4, -5.83, 32.34], [-4.32, -5.73, 32.48], [-3.54, -2.2, 42.98], [-6.32, -2.1, 42.95], [-0.75, -7.03, 42.94], [-5.6, -3.38, 40.86], [-6.99, -1.02, 40.84], [-4.2, -0.99, 40.84], [-5.6, -1.01, 38.73], [-0.1, -5.72, 38.73], [1.25, -3.42, 38.73], [0.55, -6.94, 36.61], [-4.91, -2.24, 36.62], [-2.14, -6.89, 36.61], [-3.5, -2.21, 34.47], [-6.18, -2.13, 34.49], [-0.83, -6.99, 34.43], [-1.37, -5.75, 32.23], [0.64, -2.03, 32.52], [-4.03, -0.96, 32.41], [0.57, -4.57, 42.98], [-2.21, -4.47, 42.95], [-0.75, -2.29, 42.94], [-1.48, -5.75, 40.86], [-2.88, -3.4, 40.84], [-0.09, -3.36, 40.84], [-1.48, -3.38, 38.73], [-0.1, -0.97, 38.73], [-2.86, -5.79, 38.73], [0.59, -2.19, 36.63], [-0.81, -4.6, 36.57], [-2.18, -2.16, 36.64], [0.53, -4.48, 34.36], [-2.21, -4.68, 34.5], [-0.85, -2.12, 34.6], [-1.49, -0.87, 32.36], [-1.67, -3.31, 32.68], [0.46, -4.12, 31.14]], "largest_force_eV_per_A": 0.077}, "notes_on_the_results": {"warnings": ["Alone, the slab of MnTe has states deep in its gap, as a face that isn't fully reconstructed does. Its bare levels, the dipole and the work may therefore be far from a real surface's, and so may the line-up where the crystals hardly bond.", "The Fermi level has reached r²SCAN's own valence band, whose carriers hold it back, so the barriers are less sure. The edges are read just behind the relaxed atoms.", "The joined cell has rearranged, moving an atom of Mn in MnTe by 1.6 Å and an atom of Si in TiSi₂ by 1.5 Å, and another search could end elsewhere."]}, "run_times": ["structure search with the learned potential PET-MAD and D3 (110 atoms): 205 s on 16 vCPUs (AMD EPYC).", "r²SCAN+rVV10 potentials and edges of a bulk crystal in our DFT code (4 atoms): 6 s on 16 vCPUs (AMD EPYC).", "HSE06 band edges of a bulk crystal in our DFT code (4 atoms): 14 s on 16 vCPUs (AMD EPYC).", "r²SCAN+rVV10 relaxation of a slab in our DFT code, 3 runs (54 to 110 atoms): 31 to 1,836 s each on 16 vCPUs (AMD EPYC).", "r²SCAN+rVV10 single point of a slab in our DFT code, 2 runs (56 to 110 atoms): 133 to 1,151 s each on 60 vCPUs (AMD EPYC, Intel Xeon).", "r²SCAN+rVV10 single point of a slab in our DFT code (54 atoms): 40 s on 16 vCPUs (Intel Xeon)."]}